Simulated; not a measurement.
{"formula": "Y2Au6In", "space_group": "P-3m1", "property": "orbital make-up of the electronic states", "method": {"name": "r²SCAN, with Löwdin's projections of the states", "program": "our DFT code", "known_error": "In our tests on 61 crystals, our DFT code and VASP agreed within 0.05 eV on a centre and 1 point on a share nine times in ten, but another choice of orbitals often changes a share by 10 to 60% of itself, and typically moves a centre by 0.1 eV, or by 0.3 for an early metal's d and 0.7 for a metal's p."}, "notes": ["Our DFT code projects the states on free atoms' orbitals, made orthogonal by Löwdin's method, and our own script averages over energy, so counts and shares are approximate.", "A shell's centre is the mean energy of the middle 80% of its filled states, over all its element's atoms, and its marks are the means around their 10% and 90% points. Its count includes its share of the bonds, so a formally empty shell has one too.", "Energies are from the Fermi level, and states are counted down to −12 eV, or −17 for Y 4d, In 5s and In 5p. A shell may have gaps between its marks, so its centre is a mean and needn't be a level. Weight in a distant band can pull a mark far out, and the centre too.", "Densities of states are of both spins, and are converged to about 5%, except beside narrow peaks and in dips. Those at the Fermi level are averaged over about 0.1 eV, so beside a steep edge they take in its tail.", "The rest of the states lies in shells that aren't named, such as most elements' outer s, or in no orbital, as between the atoms. Most metals' empty p shells aren't projected on, so their neighbours' counts and shares take in part of that weight.", "The d shell of Y is wide enough to take in part of the neighbours' states, so its weight in the filled states and at the Fermi level can be too high.", "These states are calculated without spin–orbit coupling, which would split Au 5d and In 5p."], "values": {"filled_shells": {"Y 4d": {"electrons_per_atom": 2.0, "centre_eV": -2.99, "lower_mark_eV": -6.4, "upper_mark_eV": -0.3}, "Au 5d": {"electrons_per_atom": 9.7, "centre_eV": -4.8, "lower_mark_eV": -6.2, "upper_mark_eV": -3.2}, "In 5s": {"electrons_per_atom": 1.3, "centre_eV": -6.31, "lower_mark_eV": -8.6, "upper_mark_eV": -1.4}, "In 5p": {"electrons_per_atom": 2.6, "centre_eV": -3.33, "lower_mark_eV": -6.6, "upper_mark_eV": -0.6}}, "states_at_the_fermi_level_per_eV_per_atom": 0.4, "mean_states_per_eV_per_atom_in_ranges_from_the_fermi_level": {"−1.5 to 0 eV": 0.36, "−0.3 to 0 eV": 0.38, "0 to 0.3 eV": 0.36, "0 to 1.5 eV": 0.53}, "shares_at_the_fermi_level_percent": {"Y 4d": 44, "In 5p": 12, "Au 5d": 11, "In 5s": 3, "the rest": 31}, "states_at_the_fermi_level_per_eV_per_atom_of_its_element": {"Y 4d": 0.78, "Au 5d": 0.067, "In 5s": 0.099, "In 5p": 0.42}}, "structure": {"cell": {"a": 6.4, "c": 5.366}, "sites": [["Y", "2d", "1/3", "2/3", 0.1694], ["Au", "6i", 0.188, 0.812, 0.6782], ["In", "1a", 0, 0, 0]], "relaxed_in": "r²SCAN", "starting_structure": "a guess, made by putting other elements into a known structure and scaling its cell"}, "ground_state": {"method": "r²SCAN", "program": "our DFT code", "energy_above_hull_meV_per_atom": 89, "magnetic_order": "none"}, "notes_on_the_results": {"notes": ["Within 1.5 eV of the Fermi level the density of states, per eV and atom and averaged over about 0.1 eV, is highest (0.61) at +1.00 eV. Within 1.5 eV of the Fermi level it is lowest (0.33) at −1.30 eV."]}, "run_times": {"this_property": ["Our DFT code, r²SCAN single point with density of states (9 atoms, 7×7×7 k-mesh, 12×12×12 k-mesh for the density of states): 18 s on 16 vCPUs (AMD EPYC)."]}}